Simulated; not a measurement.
{"formula": "BaSr4Cu2N4", "space_group": "P4/ncc", "property": "Bader charges", "method": {"name": "r²SCAN, with Bader's analysis of the density", "program": "our DFT code", "known_error": "In our tests on over 100 crystals, our DFT code's and VASP's mean charges of an element differed by 0.01 e in the median, and by about 0.3 e at most, in perchlorates, where our DFT code's match a calculation with all the electrons."}, "notes": ["A Bader charge is not an oxidation state: in a salt it's usually smaller, and in an alloy it also counts how the atoms share the space.", "Our own script averages the atoms' charges, and gives any maximum of the density on a bond between two like atoms of a non-metal or metalloid to those atoms."], "caution": "The crystal's structure or ground state is in some doubt; see the notes after the results.", "structure": {"origin_choice": 2, "cell": {"a": 8.734, "c": 12.632}, "sites": [["Ba", "4c", 0.25, 0.25, 0.1549], ["Sr", "16g", 0.0798, 0.6318, 0.0931], ["Cu", "8f", 0.0939, 0.9061, 0.25], ["N", "16g", 0.059, 0.6342, 0.8916]], "relaxed_in": "r²SCAN", "starting_structure": "a guess, made by putting other elements into another crystal's structure, and relaxing or resizing it with learned potentials"}, "values": {"mean_charges_e": {"Ba": 1.33, "Sr": 1.39, "Cu": 0.04, "N": -1.75}, "mean_basin_volumes_Å3": {"Ba": 31.7, "Sr": 20.7, "Cu": 22.9, "N": 20.2}}, "ground_state": {"method": "r²SCAN", "program": "our DFT code", "energy_above_hull_meV_per_atom": 7, "magnetic_order": "none"}, "notes_on_the_results": {"notes": ["The remaining notes are on the crystal's structure and ground state.", "In r²SCAN, a gap as narrow as this crystal's is often half the real one, or less."]}, "run_times": {"this_property": ["Our DFT code, r²SCAN single point with Bader charges (44 atoms, 96 k-points): 50 s on 16 vCPUs (AMD EPYC)."]}}